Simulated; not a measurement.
{"formula": "Fr2GeS3", "space_group": "C2/m", "property": "relaxed structure and formation energy", "method": {"name": "r²SCAN+rVV10", "program": "dft", "known_error": "On compounds with a large volume per atom in our tests, it missed measured formation enthalpies by 0.06 eV per atom and volumes by 1.7% on average."}, "notes": ["A learned potential took the relaxation's first steps, and DFT finished it. No distortion of lower symmetry was looked for, except any that an order of spins or orbitals brings, so the crystal may be unstable against one.", "The values with spin–orbit coupling rest on a further run, with no atom moved. All the others leave it out.", "The hull is built from a list of measured and predicted phases of these elements, in the same method. Most of those were relaxed by a learned potential and then loosely by DFT, which in a few left the potential's cell as it was.", "A label such as Fr1 counts that element's sites, in the structure's order.", "Rough estimates, from structures that learned potentials relaxed, put some other structures of this formula higher, and DFT didn't calculate them.", "Nearly all the compounds of Fr from which the hull is built are copies of like elements' compounds, so a missing competing phase is likelier than usual.", "Francium has no stable isotope, so this crystal is radioactive.", "The gap in r²SCAN+rVV10 is typically 20 to 30% too narrow, by our tests."], "values": {"formation_energy_eV_per_atom": -1.115, "energy_above_hull_meV_per_atom": 0, "band_gap_eV": 2.77, "gap_is_direct": false, "least_direct_gap_eV": 2.85, "density_g_per_cm3": 4.87, "volume_Å3_per_atom": 34.93, "magnetic_order": "none", "formation_energy_with_spin_orbit_eV_per_atom": -1.118, "band_gap_with_spin_orbit_eV": 2.76, "least_direct_gap_with_spin_orbit_eV": 2.83, "dimensions_of_bonding": 3, "is_polar": false, "nearest_neighbours_Å": {"Ge–S": 2.16, "Fr–S": 3.49}, "neighbours": {"Fr1": "7 S at 3.49 to 3.67 Å", "Fr2": "7 S at 3.56 to 3.98 Å [2 more S at 4.46 Å]", "Ge": "4 S (2 at 2.16 and 2 at 2.31 Å) [GeS₄ tetrahedron, angles 93 to 116°]", "S1": "2 Ge at 2.31 Å (87° apart) and 4 Fr (2 at 3.67 and 2 at 3.98 Å)", "S2": "1 Ge at 2.16 Å and 5 Fr at 3.49 to 3.68 Å", "S3": "1 Ge at 2.16 Å and 5 Fr at 3.56 to 3.72 Å"}, "shortest_distances_of_other_pairs_Å": {"Ge–Ge": 3.17}, "lowest_mixture_of_other_formulas": [{"formula": "Fr4GeS4", "space_group": "P4_2/nmc", "share_of_atoms": 0.5, "formation_energy_eV_per_atom": -1.21, "structure_is_by_analogy": true}, {"formula": "Fr2Ge2S5", "space_group": "C2/c", "share_of_atoms": 0.5, "formation_energy_eV_per_atom": -0.919, "structure_is_by_analogy": true}], "energy_above_that_mixture_meV_per_atom": -51}, "structure": {"cell": {"a": 13.885, "b": 7.286, "c": 10.062, "beta": 124.57}, "sites": [["Fr", "4i", 0.0784, 0, 0.3561], ["Fr", "4i", 0.2988, 0, 0.1832], ["Ge", "4i", 0.3861, 0, 0.8208], ["S", "4g", 0, 0.2703, 0], ["S", "4i", 0.2144, 0, 0.7763], ["S", "4i", 0.3917, 0, 0.6108]], "relaxed_in": "r²SCAN+rVV10", "before_relaxation": {"source": "a guess, made by putting other elements into another crystal's structure, with its cell estimated from like compounds, by learned potentials and a fit to DFT's volumes", "space_group": "C2/m", "cell": {"a": 14.215, "b": 7.357, "c": 10.287, "beta": 125.62}, "sites": [["Fr", "4i", 0.0802, 0, 0.3591], ["Fr", "4i", 0.301, 0, 0.1825], ["Ge", "4i", 0.3844, 0, 0.8196], ["S", "4g", 0, 0.2679, 0], ["S", "4i", 0.2126, 0, 0.7733], ["S", "4i", 0.3904, 0, 0.6111]]}}, "notes_on_the_results": {"notes": ["Through its 4 S, Ge shares an edge with 1 Ge. That count leaves out Fr.", "The formation energy is relative to bcc Fr (a calculated form, as the solid has never been made), diamond Ge and orthorhombic S₈.", "The relaxed crystal is itself among the listed phases, one built by analogy with a form of Cs₂SiS₃.", "No moments survive from a start with parallel spins.", "The band gap is indirect, from Γ to the zone-boundary point k = (1, 0, −0.5). The least direct gap lies at the zone-boundary point k = (1, 0, −0.5). Here k is in the reciprocal axes of the conventional cell."]}, "run_times": {"relaxation_and_ground_state": ["The learned potential PET-MAD, first guess at the structure, which DFT may not use (12 atoms): 17 s on 4 vCPUs (AMD EPYC).", "r²SCAN+rVV10 single point, 2 runs (12 atoms): 67 s (18 k-points) and 2.1 min (3×3×3 k-mesh, spin-polarised) on 4 vCPUs (Intel Xeon).", "r²SCAN+rVV10 single point (12 atoms, 100 k-points): 26 s on 16 vCPUs (Intel Xeon).", "r²SCAN+rVV10 relaxation (12 atoms, 3×3×3 k-mesh, 9 steps): 1.7 min on 16 vCPUs (Intel Xeon).", "r²SCAN+rVV10 single point with band energies, 2 runs (12 atoms, 30 k-points): 12 s (bands at 66 k-points) and 23 s (bands at 22 k-points) on 16 vCPUs.", "r²SCAN+rVV10 single point with band energies (12 atoms, 30 k-points, bands at 11 k-points): 78 s on 4 vCPUs (Intel Xeon).", "r²SCAN+rVV10+SOC single point with band energies (12 atoms, 18 k-points, bands at 11 k-points): 33 s on 16 vCPUs (AMD EPYC).", "Together these used 72 vCPU-minutes."]}}